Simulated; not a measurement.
{"series": "Pairs of Al on a site of Si with a defect on a site of Si in silicon, at the charge -2", "what_changes": "the partner", "about": "These values are gathered from the members' own records, and the series may have further members that aren't given here. A pair of members is compared in the methods that have both. The methods disagree on it if two put it in opposite orders, each by more than any stated margin, and it's otherwise too close to tell if one is within that margin. Signs are counted likewise. A percentage is null where the mean size is within the margin. Agreement between methods doesn't show that they're right.", "quantities": [{"quantity": "the relaxation volume with the Fermi level tied to the valence band's edge, in Å³", "methods_and_checks": ["Plane-wave PAW DFT, from supercells' stresses, with each method on its own lattice. Against measurements, and as a share of their mean size, HSE06 missed the volumes of 12 dopants in Si, Ge, GaAs and diamond by 20% on average, the pressure shifts of 16 levels in Si, Ge, GaAs and InP by 19%, and the traceless dipoles of 6 defects in Si and diamond by 26%, with every clear sign right. Most of those levels' shifts are largely the band's own. No other host was checked, and so no oxide or nitride."], "members": [{"member": "Al on a site of Si", "note": "In the search this pair lay above its separated parts at every Fermi level, so it isn't bound, and would last only while they can't move.", "HSE06": 10.9, "DD-r²SCAN": 10.8, "r²SCAN": 10.7}, {"member": "B on a site of Si", "note": "In the search this pair lay above its separated parts at every Fermi level, so it isn't bound, and would last only while they can't move.", "HSE06": -12.9, "DD-r²SCAN": -12.8, "r²SCAN": -13.0}, {"member": "Ga on a site of Si", "note": "In the search this pair lay above its separated parts at every Fermi level, so it isn't bound, and would last only while they can't move.", "HSE06": 8.5, "DD-r²SCAN": 8.0, "r²SCAN": 7.8}, {"member": "In on a site of Si", "note": "In the search this pair lay above its separated parts at every Fermi level, so it isn't bound, and would last only while they can't move.", "HSE06": 16.5, "DD-r²SCAN": 16.3, "r²SCAN": 16.3}], "agreement": {"margin": 0.7, "all methods": {"on_each_member's_sign": {"agree": 4, "disagree": 0}, "on_each_pair's_order": {"agree": 6, "disagree": 0}}, "DD-r²SCAN against HSE06": {"on_each_member's_sign": {"agree": 4, "disagree": 0}, "on_each_pair's_order": {"agree": 6, "disagree": 0}, "mean_difference": -0.175, "mean_absolute_difference_as_percent_of_the_mean_size": 1.8, "mean_absolute_difference_in_changes_between_members_as_percent_of_their_mean_size": 2.1}, "r²SCAN against HSE06": {"on_each_member's_sign": {"agree": 4, "disagree": 0}, "on_each_pair's_order": {"agree": 6, "disagree": 0}, "mean_difference": -0.3, "mean_absolute_difference_as_percent_of_the_mean_size": 2.5, "mean_absolute_difference_in_changes_between_members_as_percent_of_their_mean_size": 2.0}}}]}